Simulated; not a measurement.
{"film": "amorphous In–Ga oxide (In:Ga = 1:2)", "defect": "an added H₂ molecule", "series": "H₂ molecules in amorphous In–Ga oxide (In:Ga = 1:2), from site to site", "method": "Plane-wave PAW DFT in our DFT code, at the one k-point (¼, ¼, ¼) and at the film's own fixed lattice. r²SCAN found the structures, with the middle of a smooth cutoff at 330 eV in the searches and then at 540 eV. HSE06, DD-PBE0 and HISS are single points at those structures, at 510 eV. DD-PBE0 has 1/ε∞ = 0.284 of exact exchange, by the film's calculated ε∞, and HISS is a double range-separated hybrid. An even number of electrons was relaxed without spin, and then tested for a lower magnetic state in r²SCAN, but in the hybrids only at saddles with a narrow gap. \"HSE06, relaxed\" is no single point, but has each structure converged again in HSE06. At each charge DFT relaxed starting structures about the site, and for a full shell that stayed there a learned potential proposed more. The lowest form at the site was taken, which needn't be the lowest in the cell. Where hops were searched, it then settled, step by step, into any lower minimum that it reaches with its electrons kept, either over less than 0.2 eV or, if that minimum is no hop away, by a way no higher than its lowest hop. Values are for the settled form unless they say otherwise. Only intact H₂ was searched, and a split pair may lie lower. Its turning is treated as a harmonic vibration, which is crude in a wide void. A hop moves an O or H by over 1.5 Å to another site, or changes what an H is bonded to. It keeps any trapped electrons at every minimum and saddle on its way, and in r²SCAN has a barrier back of at least 0.15 eV. Its barrier is r²SCAN's highest saddle over the start, with no zero-point energy or correction for images. Where it has several, those within 0.1 eV of that one were tested too, and some lower ones, as where its prefactor is large. Its rate adds the waiting time over any of them that lengthens the wait by a quarter or more in some method. An untested one may still be the slowest. A rate is along that one way, and counts no time in any minimum but the start. A hop's end may fall further. A single hop may be undone, so these aren't the activation energies of diffusion. Climbing-image nudged elastic bands (NEBs) ran towards the likeliest neighbouring minima. A saddle was sought at each hump, and any that converged was relaxed down both sides, until saddles, or NEBs with no hump, joined the two ends, or a few rounds had run. The lowest hops found are given, with each sort of end in turn. Rates are from harmonic transition-state theory with quantum modes and no thermal expansion, times Skodje and Truhlar's tunnelling factor for a parabolic barrier. A prefactor is one saddle's rate divided by exp(−barrier/kT), so it includes the zero-point energy, which the barrier leaves out. Every method's rate has r²SCAN's prefactor, in which any other mode within 15 cm⁻¹ of zero counts as 15. The modes are the whole cell's, at the lower cutoff. Structures and charges are r²SCAN's. In, Ga and Zn count as bonded to O within 2.65, 2.35 and 2.5 Å, and to H within 2.45, 2.2 and 2.25. A bond to O is broken or made if it passes that by 0.15 Å on both sides. Coordinates are in Å from the O, the vacant site, the H or the middle of two H.", "film's_making": "The film is modelled by 8 cubic, periodic and stoichiometric cells of 180 atoms, with no surface and no hydrogen of their own. A learned potential cooled each from a melt, at 10 K/ps from 1,900 to 700 K, at no pressure. r²SCAN relaxed the cells to zero pressure, though a cube keeps a shear stress of about 1 GPa, and aged them: it put a vacancy (neutral, and +2) or a proton at each O, or a hydride beside each metal atom, relaxed, undid that and relaxed again, and kept any form that was over 0.04 eV lower with no O–O or metal–metal bond. A wider search can still find lower ones. A sputtered or ALD film isn't made so, and its structure may differ.", "known_errors": "At 34 sites r²SCAN's search was repeated with twice the effort and another seed. Of their 50 lowest barriers, 37 stayed within 0.05 eV. The rest moved by a median of 24%, and three several-fold, mostly as the defect began in another form. At the full cutoff and with opposite finite differences, 12 hops' r²SCAN prefactors moved by 0.08 of a decade (root mean square; 20%), but the harmonic approximation itself wasn't tested. Converged again in cells eight times as large, in r²SCAN at the lower cutoff, 61 barriers moved by 0.10 eV (root mean square; 12% of their mean), and most where the defect rearranges the film widely. Nine more had saddles whose filled level lay over r²SCAN's conduction edge or within 0.3 eV of it, and at least four of those ionised. Even with their electrons kept at the defect, the nine fell by 25% on average (17% in HSE06 at those structures), and two by over 75%. At the same structures, 31 r²SCAN barriers differed in VASP by 0.05 eV (root mean square; 6%). Against the RPA at the same structures, 36 barriers of defects with H were on average 12% lower in r²SCAN, and 7 to 8% in HSE06 and DD-PBE0, while HISS's scattered by 12%. For 24 of bare vacancies, the root mean square difference was 5% in HSE06 and DD-PBE0, 10% in r²SCAN and 14% in HISS.", "lab_check": "We found no measured barrier or rate that is known to be this defect's, so these values are unchecked. Models of films' anneals and transistors' drift that were built on like calculations have missed their tests against measurements.", "cell": {"atoms": "In24 Ga48 O108", "side_Å": 13.11, "film's_density_g/cm³": 5.82}, "site": "cell 7, site 155, an O that was chosen beside its cell's widest void", "charges": [{"charge": "0", "start": {"hydrogen_is": "H₂", "hydrogen": [{"nearest_O_Å": 2.512, "other_H_Å": 0.744, "Bader_charge_e": -0.03}, {"nearest_O_Å": 2.378, "other_H_Å": 0.744, "Bader_charge_e": 0.02}]}, "search": "33 relaxations at neighbouring places, 29 NEBs and 28 saddles", "hops": [{"hop": "from H₂ to one H on metal and a hydroxyl", "saddles_on_the_way": 2, "H_moves_Å": [1.43, 1.82], "film's_change": {"furthest_move": "O by 1.49 Å", "move_over_0.5_Å": "5 O and 1 Ga", "bonds_broken": "3 In–O and 3 Ga–O", "bonds_made": "3 Ga–O"}, "saddle": {"its_unstable_mode_moves_most": "H", "hydrogen": [{"nearest_O_Å": 2.236, "its_metals": "In at 1.98 Å (5 O)", "other_H_Å": 0.9, "Bader_charge_e": -0.36}, {"nearest_O_Å": 1.343, "next_O_Å": 2.62, "between_those_O_Å": 2.87, "nearest_O's_metals": "Ga at 1.88 Å (4 O), Ga at 1.93 Å (4 O), Ga at 2.12 Å (6 O)", "its_metals": "In at 2.42 Å (5 O)", "other_H_Å": 0.9, "Bader_charge_e": 0.38}], "atoms_within_3.5_Å_of_the_moving_H_xyz": "H 0.00 0.00 0.00; H -0.47 0.51 -0.57; O 0.69 -0.59 0.99; In -2.24 0.90 0.22; Ga 1.37 0.97 1.90; O 1.32 2.18 0.59; Ga -0.53 -1.56 2.04; O -2.12 -0.73 1.61; O -0.21 -2.21 -1.66; Ga 2.67 -1.34 0.92; O -2.57 0.12 -1.77; O 2.06 0.80 -2.29; Ga -1.62 -1.45 -2.42; O 3.26 0.17 -0.05; Ga 2.56 1.88 -0.79", "imaginary_wavenumber_cm⁻¹": 576}, "end": {"hydrogen_is": "one H on metal and a hydroxyl", "hydrogen": [{"nearest_O_Å": 2.397, "its_metals": "In at 1.76 Å (5 O)", "other_H_Å": 1.502, "Bader_charge_e": -0.4}, {"nearest_O_Å": 0.988, "next_O_Å": 2.54, "between_those_O_Å": 3.14, "nearest_O's_metals": "Ga at 1.93 Å (4 O), Ga at 2.00 Å (4 O), Ga at 2.26 Å (6 O)", "other_H_Å": 1.502, "Bader_charge_e": 0.61}]}, "end_over_the_start_eV": {"r²SCAN": 0.17, "HSE06": 0.08, "DD-PBE0": 0.08, "HISS": 0.15, "HSE06, relaxed": 0.07}, "barrier_eV": {"r²SCAN": 0.53, "HSE06": 0.52, "DD-PBE0": 0.54, "HISS": 0.64, "HSE06, relaxed": 0.51}, "barrier's_range_across_methods": {"eV": 0.13, "percent_of_their_mean": 24}, "zero-point_change_eV": -0.01, "rates": {"100 °C": {"prefactor_THz": 8.1, "log10_of_the_rate_per_second": {"r²SCAN": 5.8, "HSE06": 5.9, "DD-PBE0": 5.7, "HISS": 4.2, "HSE06, relaxed": 6.0}, "range_in_decades": 1.8, "H's_rate_over_D's": 2.0}, "250 °C": {"prefactor_THz": 5.0, "log10_of_the_rate_per_second": {"r²SCAN": 7.6, "HSE06": 7.7, "DD-PBE0": 7.5, "HISS": 6.5, "HSE06, relaxed": 7.8}, "range_in_decades": 1.3, "H's_rate_over_D's": 1.9}, "400 °C": {"prefactor_THz": 3.6, "log10_of_the_rate_per_second": {"r²SCAN": 8.6, "HSE06": 8.7, "DD-PBE0": 8.5, "HISS": 7.7, "HSE06, relaxed": 8.7}, "range_in_decades": 1.0, "H's_rate_over_D's": 1.8}}}, {"hop": "H₂ moves to another place", "saddles_on_the_way": 1, "H_moves_Å": [4.33, 4.21], "film's_change": {"furthest_move": "O by 0.42 Å"}, "saddle": {"its_unstable_mode_moves_most": "H", "hydrogen": [{"nearest_O_Å": 1.871, "other_H_Å": 0.752, "Bader_charge_e": 0.07}, {"nearest_O_Å": 2.096, "its_metals": "Ga at 2.19 Å (4 O)", "other_H_Å": 0.752, "Bader_charge_e": -0.1}], "atoms_within_3.5_Å_of_the_moving_H_xyz": "H 0.00 0.00 0.00; H 0.12 0.65 0.36; O 0.01 -1.01 -1.83; Ga -1.40 0.10 -1.69; Ga 1.48 -1.72 -1.12; O 0.11 1.74 1.88; O 1.44 -0.69 2.17; O -2.18 1.58 -0.70; Ga -0.34 0.13 2.82; O 2.81 -0.74 -0.28; O 0.96 -3.05 0.20; Ga 0.79 -2.44 1.99; In -1.85 2.39 1.25; Ga 2.87 0.37 1.65; O -2.15 0.68 2.52; O -0.70 -1.78 2.88", "imaginary_wavenumber_cm⁻¹": 297}, "end": {"hydrogen_is": "H₂", "hydrogen": [{"nearest_O_Å": 2.2, "other_H_Å": 0.75, "Bader_charge_e": -0.06}, {"nearest_O_Å": 2.273, "other_H_Å": 0.75, "Bader_charge_e": 0.05}]}, "end_over_the_start_eV": {"r²SCAN": -0.02, "HSE06": -0.03, "DD-PBE0": -0.03, "HISS": -0.03, "HSE06, relaxed": -0.03}, "barrier_eV": {"r²SCAN": 0.64, "HSE06": 0.65, "DD-PBE0": 0.66, "HISS": 0.69, "HSE06, relaxed": 0.65}, "barrier's_range_across_methods": {"eV": 0.06, "percent_of_their_mean": 9}, "zero-point_change_eV": 0.01, "rates": {"100 °C": {"prefactor_THz": 2.7, "log10_of_the_rate_per_second": {"r²SCAN": 3.8, "HSE06": 3.7, "DD-PBE0": 3.5, "HISS": 3.1, "HSE06, relaxed": 3.7}, "range_in_decades": 0.8, "H's_rate_over_D's": 1.3}, "250 °C": {"prefactor_THz": 2.8, "log10_of_the_rate_per_second": {"r²SCAN": 6.3, "HSE06": 6.2, "DD-PBE0": 6.1, "HISS": 5.8, "HSE06, relaxed": 6.2}, "range_in_decades": 0.5, "H's_rate_over_D's": 1.4}, "400 °C": {"prefactor_THz": 2.8, "log10_of_the_rate_per_second": {"r²SCAN": 7.7, "HSE06": 7.6, "DD-PBE0": 7.5, "HISS": 7.3, "HSE06, relaxed": 7.6}, "range_in_decades": 0.4, "H's_rate_over_D's": 1.4}}}, {"hop": "from H₂ to one H on metal and a hydroxyl", "saddles_on_the_way": 1, "H_moves_Å": [1.51, 1.28], "film's_change": {"furthest_move": "O by 1.22 Å", "move_over_0.5_Å": "2 O and 1 Ga", "bonds_broken": "2 In–O and 1 Ga–O", "bonds_made": "2 Ga–O"}, "saddle": {"its_unstable_mode_moves_most": "H", "hydrogen": [{"nearest_O_Å": 1.329, "next_O_Å": 2.39, "between_those_O_Å": 2.69, "nearest_O's_metals": "Ga at 2.06 Å (5 O), In at 2.15 Å (6 O), In at 2.18 Å (6 O)", "its_metals": "Ga at 2.19 Å (4 O)", "other_H_Å": 0.917, "Bader_charge_e": 0.36}, {"nearest_O_Å": 2.24, "its_metals": "Ga at 1.77 Å (4 O)", "other_H_Å": 0.917, "Bader_charge_e": -0.36}], "atoms_within_3.5_Å_of_the_moving_H_xyz": "H 0.00 0.00 0.00; H 0.50 -0.50 -0.58; O -0.60 0.69 0.97; Ga -0.42 -0.51 -2.09; O -1.86 0.54 -1.41; O -1.57 -1.94 -0.11; In -1.12 -1.22 1.88; In 1.16 1.88 1.21; Ga -1.68 1.96 -0.23; O 2.63 1.50 -0.26; O 1.19 0.18 -2.80; O -0.21 3.07 -0.32; O 0.92 -1.90 2.37; O 2.49 0.43 1.99; O -0.13 -2.34 -2.45; O 3.17 -1.05 -0.98", "imaginary_wavenumber_cm⁻¹": 649}, "end": {"hydrogen_is": "one H on metal and a hydroxyl", "hydrogen": [{"nearest_O_Å": 1.005, "next_O_Å": 2.32, "between_those_O_Å": 2.72, "nearest_O's_metals": "In at 2.19 Å (6 O), In at 2.20 Å (6 O), Ga at 2.24 Å (5 O)", "other_H_Å": 1.316, "Bader_charge_e": 0.55}, {"nearest_O_Å": 2.297, "its_metals": "Ga at 1.58 Å (4 O)", "other_H_Å": 1.316, "Bader_charge_e": -0.42}]}, "end_over_the_start_eV": {"r²SCAN": 0.46, "HSE06": 0.41, "DD-PBE0": 0.43, "HISS": 0.49, "HSE06, relaxed": 0.37}, "barrier_eV": {"r²SCAN": 0.71, "HSE06": 0.72, "DD-PBE0": 0.75, "HISS": 0.84, "HSE06, relaxed": 0.7}, "barrier's_range_across_methods": {"eV": 0.13, "percent_of_their_mean": 18}, "zero-point_change_eV": 0.0, "rates": {"100 °C": {"prefactor_THz": 5.0, "log10_of_the_rate_per_second": {"r²SCAN": 3.1, "HSE06": 3.0, "DD-PBE0": 2.6, "HISS": 1.4, "HSE06, relaxed": 3.2}, "range_in_decades": 1.8, "H's_rate_over_D's": 1.7}, "250 °C": {"prefactor_THz": 3.3, "log10_of_the_rate_per_second": {"r²SCAN": 5.7, "HSE06": 5.6, "DD-PBE0": 5.3, "HISS": 4.4, "HSE06, relaxed": 5.7}, "range_in_decades": 1.3, "H's_rate_over_D's": 1.8}, "400 °C": {"prefactor_THz": 2.5, "log10_of_the_rate_per_second": {"r²SCAN": 7.1, "HSE06": 7.0, "DD-PBE0": 6.8, "HISS": 6.1, "HSE06, relaxed": 7.1}, "range_in_decades": 1.0, "H's_rate_over_D's": 1.7}}}]}], "note_on_the_runs": "A run of rough relaxations has up to four, with the time of all and the steps of the longest.", "run_times": ["rough r²SCAN relaxations of a search, in our DFT code, 9 runs (182 atoms): 163 to 883 s each on 4 vCPUs (AMD EPYC).", "rough r²SCAN bands, with their saddles and descents, in our DFT code, 29 runs (182 atoms): 218 to 12,722 s each on 4 vCPUs (AMD EPYC, Intel Xeon).", "r²SCAN saddle search and single point, in our DFT code, 3 runs (182 atoms): 218 to 748 s each on 8 vCPUs (AMD EPYC, Intel Xeon).", "single points in HSE06, DD-PBE0, HISS, with the search for lower states, in our DFT code, 6 runs (182 atoms): 43 to 56 s each on one H100.", "HSE06 saddle search and single point, in our DFT code, 3 runs (182 atoms): 31 to 37 s each on one H100.", "r²SCAN relaxation and single point, in our DFT code, 3 runs (182 atoms): 437 to 649 s each on 8 vCPUs (AMD EPYC, Intel Xeon).", "HSE06 relaxation and single point, in our DFT code, 3 runs (182 atoms): 26 to 27 s each on one H100.", "the whole cell's rough r²SCAN force constants, by finite differences, in our DFT code, 4 runs (182 atoms): 207 to 268 s each on one H100."]}